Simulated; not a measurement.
{"material": "Im-3m W(110) on Pnma GdAlO₃(100)", "family": "metals on semiconductors and insulators", "design": {"substrate": "GdAlO3", "film": "W", "fit": 1}, "method": "One abrupt interface between two stoichiometric slabs in vacuum, at 0 K, with the film strained to the substrate. Indices are on the axes of each space group's standard setting. Each crystal was relaxed beforehand in r²SCAN+rVV10 in VASP. The learned potential PET-MAD ranked its faces and endings, and with D3 chose the arrangement, and but for magnetic metals and some other magnets set the film's thinning and inner displacements and each slab's far face, which DFT holds as they are. r²SCAN+rVV10 in our DFT code (PAW, 480 eV, dipole correction) relaxed up to 6 Å on each side of the interface, and the same atoms of each slab alone, for up to three pairs of endings. The values are those of the pair with the highest work of separation less the cost of its two cuts, which is the potential's less what the bare slabs gain in DFT. Band edges are those of the unstrained bulk crystals in HSE06, plus any spin–orbit shift from r²SCAN in VASP, lined up by the atoms' potentials in each slab's middle, and followed to the interface along any field there.", "check_against_measurements": {"summary": "The barriers were compared with published measurements on 249 pairs, whatever face was measured and with a pair's two barriers related by its measured gap, and were 0.45 eV off for electrons and 0.53 for holes (root mean square), with the largest misses on wide gaps. Their differences between two substrates under one metal beat predicting none, though for electrons only narrowly without the gaps of over 5 eV, but those between two metals on one substrate didn't: they were 0.44 eV off against 0.38, though 70% of those measured at 0.2 eV or more had the right sign. The works were compared with those of 62 pairs, mostly from liquid drops on ceramics or glass and then raised by 28% (the median by which the solid metals' calculated surface energies exceed their liquids' measured surface tensions), and were 0.76 J/m² too high on average, most of all on nitrides, SiC and diamond, and their differences were worse than predicting none (1.04 against 0.54 J/m²). The dipole is unchecked. Where two metals' barriers were calculated to differ by 0.65 eV or more, the measured difference was typically a third of that, so a ranking of metals is the calculation's, and may not hold in real contacts. The 25 electron barriers that were calculated at 0.6 eV or less, with 1.5 eV or more for holes, were 0.5 eV too low on average. About a fifth of the library was added after this comparison: most of its magnets, ordered alloys and semimetals, every crystal of over 24 atoms, and those with Pr, Nd or a noble gas. Eleven electron barriers with those metals, seven of them Cr's, were then 0.77 eV off, or 0.43 without Cr on BN, which was 2.2 eV too low. Three more were stopped unfinished.", "properties": {"electron barrier": {"bar": "missed, with an error in a change of substrate of 0.63 eV, against a bar of 0.40 and 1.31 for predicting no change", "least_change_taken_as_resolved": "0.65 eV"}, "hole barrier": {"bar": "missed, with an error in a change of substrate of 0.80 eV, against a bar of 0.40 and 1.71 for predicting no change", "least_change_taken_as_resolved": "0.8 eV"}}, "failed": {"a barrier's change between two metals on one substrate": "an error of 0.44 eV, against a bar of 0.40 and 0.38 for predicting no change", "work of separation": "an error in a change of 1.04 J/m², against a bar of 0.45 and 0.54 for predicting no change"}}, "warnings": ["The 4f electrons of Gd are held in the core, as for a trivalent atom, by pslibrary's PAW files with an added f projector that was set by agreement with VASP.", "Nothing tests how far the two crystals would react in time, or whether this interface could be grown. Other faces, endings or oxygen contents can give very different values."], "caution": "Some of these results are doubtful; see the notes after them.", "substrate": {"formula": "GdAlO3", "space_group": "Pnma", "lattice_lengths_A": [5.278, 7.403, 5.214], "face": "(100)", "cells_in_the_ending": 1, "outer_planes_before_relaxing": "O₂, GdAl₂O₂ at 1.1 Å, Gd at 1.3 Å, O₂ at 2.3 Å", "on_the_relaxed_bare_face": "each element's outermost atom lies at a depth of 0.0 Å for O, 0.7 Å for Gd and 1.0 Å for Al", "hse06_gap_eV": 6.84, "r2scan_rvv10_gap_without_spin_orbit_coupling_eV": 5.81, "spin_orbit_coupling_included": true, "bare_ionisation_energy_eV": 7.83, "bare_electron_affinity_eV": 0.99}, "film": {"formula": "W", "space_group": "Im-3m", "lattice_lengths_A": [3.159, 3.159, 3.159], "face": "(110)", "cells_in_the_ending": 1, "outer_planes_before_relaxing": "W, W at 2.2 Å", "note": "The lattice lengths are the unstrained crystal's, and the bare levels the strained film's.", "bare_work_function_eV": 4.97}, "fit": "11 cells of W(110) on 2 of GdAlO₃(100), with [1-13] along [001], in 77.2 Å² and 206 atoms; the film is strained by −0.1% and −0.5% in the plane and +0.3% along its normal", "values": {"electron_barrier_eV": 2.77, "hole_barrier_eV": 4.07, "work_of_separation_J_per_m2": 1.88, "shortest_distance_across_A": 2.0, "interface_dipole_eV": 1.22}, "standard_errors": {}, "definitions": {"electron_barrier_eV": "The substrate's conduction edge less the Fermi level.", "hole_barrier_eV": "The Fermi level less the substrate's valence edge.", "work_of_separation_J_per_m2": "The energy to part the interface into two relaxed slabs, with the film still strained.", "shortest_distance_across_A": "The shortest distance between an atom of the substrate and one of the film.", "interface_dipole_eV": "How far joining raises the film's levels against the substrate's, from where a common vacuum level puts them."}, "search": ["the learned potential PET-MAD, with D3's dispersion, relaxed 32 placings, and has a work of separation of 1.91 J/m² for this one", "GdAlO₃ ends, before relaxing and in one cell of its face, in O₂, GdAl₂O₂ at 1.1 Å, Gd at 1.3 Å, O₂ at 2.3 Å", "the potential has no spin, and was given Y in place of Gd"], "other_endings": [], "bonding": "shortest distance across 2.00 Å (W–O, the film's atom first); contacts within 1.17 times their covalent radii and 0.7 Å of both atoms' shortest: W–O 10.4 per nm² at 2.00–2.64 Å, W–Gd 6.5 per nm² at 2.94–3.83 Å, W–Al 2.6 per nm² at 3.24–3.30 Å", "structure": {"cell_A": [[5.214, 0.0, 0.0], [0.0, 14.805, 0.0], [0.0, 0.0, 44.8]], "symbols": "O O Gd O Al Al O Gd O O O O Gd O Al Al O Gd O O O O Gd O Al Al O Gd O O O O Gd O Al Al O Gd O O O O Gd O Al Al O Gd O O O O Gd O Al Al O Gd O O O O Gd O Al Al O Gd O O O O Gd O Al Al O Gd O O O O Gd O Al Al O Gd O O O O Gd O Al Al O Gd O O O O Gd O Al Al O Gd O O O O Gd O Al Al O Gd O O O O Gd O Al Al O Gd O O O O Gd O Al Al O Gd O O W W W W W W W W W W W W W W W W W W W W W W W W W W W W W W W W W W W W W W W W W W W W W W W W W W W W W W W W W W W W W W W W W W", "substrate_atoms": 140, "positions_from_the_learned_potential_A": [[3.56, 3.58, 7.06], [3.56, 0.12, 7.06], [2.77, 5.55, 7.74], [0.44, 1.85, 7.79], [5.09, 0.09, 8.06], [5.09, 3.61, 8.06], [4.98, 5.55, 8.01], [2.64, 1.85, 8.12], [1.51, 4.0, 9.0], [1.51, 7.11, 9.0], [4.16, 3.39, 9.6], [4.16, 0.31, 9.6], [0.11, 5.55, 10.34], [2.17, 1.85, 10.5], [2.6, 0.01, 10.59], [2.6, 3.69, 10.59], [3.03, 5.55, 10.67], [5.17, 1.85, 10.9], [1.1, 4.01, 11.71], [1.1, 7.09, 11.71], [3.68, 3.39, 12.16], [3.68, 0.32, 12.16], [2.56, 5.55, 13.03], [0.4, 1.85, 13.16], [0.0, 0.0, 13.24], [0.0, 3.7, 13.24], [4.82, 5.55, 13.33], [2.66, 1.85, 13.46], [1.49, 4.0, 14.37], [1.49, 7.1, 14.37], [4.1, 3.4, 14.75], [4.1, 0.3, 14.75], [0.05, 5.55, 15.67], [2.21, 1.85, 15.8], [2.61, 0.0, 15.88], [2.61, 3.7, 15.88], [3.0, 5.55, 15.96], [5.16, 1.85, 16.1], [1.12, 4.0, 17.01], [1.12, 7.1, 17.01], [3.73, 3.4, 17.39], [3.73, 0.3, 17.39], [2.56, 5.55, 18.31], [0.4, 1.85, 18.44], [0.0, 0.0, 18.52], [0.0, 3.7, 18.52], [4.82, 5.55, 18.6], [2.66, 1.85, 18.74], [1.53, 4.03, 19.62], [1.52, 7.08, 19.64], [4.12, 3.41, 20.05], [4.12, 0.31, 20.06], [0.06, 5.54, 20.86], [2.21, 1.87, 21.05], [2.61, 0.0, 21.14], [2.61, 3.72, 21.16], [3.05, 5.56, 21.28], [5.18, 1.87, 21.35], [1.04, 4.03, 22.18], [1.05, 7.04, 22.27], [3.71, 3.45, 22.74], [3.67, 0.3, 22.71], [2.61, 5.54, 23.58], [0.34, 1.84, 23.59], [5.21, 14.78, 23.72], [0.05, 3.69, 23.77], [4.85, 5.49, 24.14], [2.6, 1.84, 23.97], [1.69, 3.82, 24.57], [1.52, 7.23, 24.86], [3.56, 10.99, 7.06], [3.56, 7.52, 7.06], [2.77, 12.96, 7.74], [0.44, 9.25, 7.79], [5.09, 7.5, 8.06], [5.09, 11.01, 8.06], [4.98, 12.96, 8.01], [2.64, 9.26, 8.12], [1.51, 11.4, 9.0], [1.51, 14.51, 9.0], [4.16, 10.79, 9.6], [4.16, 7.71, 9.6], [0.11, 12.96, 10.34], [2.17, 9.25, 10.5], [2.6, 7.42, 10.59], [2.6, 11.09, 10.59], [3.03, 12.95, 10.67], [5.17, 9.25, 10.9], [1.1, 11.42, 11.71], [1.1, 14.49, 11.71], [3.68, 10.79, 12.16], [3.68, 7.72, 12.16], [2.56, 12.95, 13.03], [0.4, 9.25, 13.16], [0.0, 7.4, 13.24], [0.0, 11.1, 13.24], [4.82, 12.95, 13.33], [2.66, 9.25, 13.46], [1.49, 11.4, 14.37], [1.49, 14.51, 14.37], [4.1, 10.8, 14.75], [4.1, 7.7, 14.75], [0.05, 12.95, 15.67], [2.21, 9.25, 15.8], [2.61, 7.4, 15.88], [2.61, 11.1, 15.88], [3.0, 12.95, 15.96], [5.16, 9.25, 16.1], [1.12, 11.4, 17.01], [1.12, 14.51, 17.01], [3.73, 10.8, 17.39], [3.73, 7.7, 17.39], [2.56, 12.95, 18.31], [0.4, 9.25, 18.44], [0.0, 7.4, 18.52], [0.0, 11.1, 18.52], [4.82, 12.95, 18.6], [2.66, 9.25, 18.74], [1.52, 11.4, 19.62], [1.52, 14.5, 19.62], [4.12, 10.78, 20.08], [4.12, 7.7, 20.08], [0.04, 12.97, 20.93], [2.2, 9.22, 21.07], [2.6, 7.38, 21.18], [2.59, 11.1, 21.16], [3.01, 12.95, 21.24], [5.17, 9.25, 21.37], [1.05, 11.38, 22.2], [1.11, 14.53, 22.22], [3.6, 10.81, 22.79], [3.65, 7.63, 22.85], [2.57, 12.99, 23.54], [0.33, 9.27, 23.6], [0.0, 7.35, 23.8], [5.17, 11.19, 23.7], [4.78, 12.98, 23.59], [2.5, 9.25, 24.07], [1.35, 11.5, 24.86], [1.46, 14.6, 24.85], [2.09, 11.23, 37.74], [0.67, 10.55, 35.59], [2.09, 11.23, 33.35], [0.68, 10.56, 31.14], [2.1, 11.25, 28.91], [0.78, 10.57, 26.66], [2.57, 13.92, 37.74], [1.14, 13.25, 35.59], [2.56, 13.92, 33.35], [1.14, 13.26, 31.12], [2.55, 13.92, 28.87], [1.19, 13.23, 26.55], [4.94, 12.57, 37.74], [3.51, 11.9, 35.59], [4.93, 12.57, 33.35], [3.52, 11.91, 31.13], [4.95, 12.56, 28.88], [3.61, 11.91, 26.78], [3.04, 1.81, 37.74], [1.62, 1.13, 35.59], [3.03, 1.81, 33.35], [1.6, 1.14, 31.11], [3.01, 1.83, 28.86], [1.54, 1.08, 26.71], [0.2, 0.46, 37.74], [3.99, 14.59, 35.59], [0.19, 0.46, 33.35], [3.98, 14.6, 31.11], [0.18, 0.44, 28.87], [3.97, 14.58, 26.73], [3.52, 4.5, 37.74], [2.09, 3.82, 35.59], [3.51, 4.5, 33.35], [2.07, 3.83, 31.09], [3.5, 4.51, 28.82], [2.0, 3.79, 26.54], [0.67, 3.15, 37.74], [4.46, 2.48, 35.59], [0.66, 3.15, 33.35], [4.45, 2.48, 31.1], [0.64, 3.17, 28.83], [4.39, 2.44, 26.66], [3.99, 7.19, 37.74], [2.56, 6.52, 35.59], [3.98, 7.19, 33.35], [2.56, 6.5, 31.1], [4.01, 7.16, 28.87], [2.56, 6.57, 26.64], [1.15, 5.84, 37.74], [4.93, 5.17, 35.59], [1.14, 5.84, 33.35], [4.92, 5.16, 31.1], [1.13, 5.83, 28.8], [4.76, 5.18, 26.5], [4.46, 9.88, 37.74], [3.04, 9.21, 35.59], [4.46, 9.88, 33.35], [3.05, 9.2, 31.13], [4.5, 9.87, 28.97], [3.23, 9.27, 26.87], [1.62, 8.53, 37.74], [0.19, 7.86, 35.59], [1.61, 8.54, 33.35], [0.2, 7.84, 31.12], [1.63, 8.53, 28.91], [0.29, 7.95, 26.65]], "relaxed_positions_A": [[3.56, 3.58, 7.06], [3.56, 0.12, 7.06], [2.77, 5.55, 7.74], [0.44, 1.85, 7.79], [5.09, 0.09, 8.06], [5.09, 3.61, 8.06], [4.98, 5.55, 8.01], [2.64, 1.85, 8.12], [1.51, 4.0, 9.0], [1.51, 7.11, 9.0], [4.16, 3.39, 9.6], [4.16, 0.31, 9.6], [0.11, 5.55, 10.34], [2.17, 1.85, 10.5], [2.6, 0.01, 10.59], [2.6, 3.69, 10.59], [3.03, 5.55, 10.67], [5.17, 1.85, 10.9], [1.1, 4.01, 11.71], [1.1, 7.09, 11.71], [3.68, 3.39, 12.16], [3.68, 0.32, 12.16], [2.56, 5.55, 13.03], [0.4, 1.85, 13.16], [0.0, 0.0, 13.24], [0.0, 3.7, 13.24], [4.82, 5.55, 13.33], [2.66, 1.85, 13.46], [1.49, 4.0, 14.37], [1.49, 7.1, 14.37], [4.1, 3.4, 14.75], [4.1, 0.3, 14.75], [0.05, 5.55, 15.67], [2.21, 1.85, 15.8], [2.61, 0.0, 15.88], [2.61, 3.7, 15.88], [3.0, 5.55, 15.96], [5.16, 1.85, 16.1], [1.12, 4.0, 17.01], [1.12, 7.1, 17.01], [3.73, 3.4, 17.39], [3.73, 0.3, 17.39], [2.56, 5.55, 18.31], [0.4, 1.85, 18.44], [0.0, 0.0, 18.52], [0.0, 3.7, 18.52], [4.82, 5.55, 18.6], [2.66, 1.85, 18.74], [1.5, 4.0, 19.63], [1.49, 7.1, 19.65], [4.1, 3.42, 20.04], [4.1, 0.3, 20.04], [0.05, 5.54, 20.9], [2.24, 1.87, 21.07], [2.61, 0.01, 21.15], [2.61, 3.71, 21.17], [3.01, 5.56, 21.24], [5.17, 1.86, 21.37], [1.08, 4.0, 22.21], [1.09, 7.08, 22.29], [3.71, 3.46, 22.73], [3.71, 0.29, 22.69], [2.6, 5.54, 23.62], [0.3, 1.85, 23.66], [5.22, 14.78, 23.75], [0.07, 3.71, 23.76], [4.87, 5.51, 24.04], [2.61, 1.83, 24.01], [1.67, 3.83, 24.64], [1.49, 7.22, 24.93], [3.56, 10.99, 7.06], [3.56, 7.52, 7.06], [2.77, 12.96, 7.74], [0.44, 9.25, 7.79], [5.09, 7.5, 8.06], [5.09, 11.01, 8.06], [4.98, 12.96, 8.01], [2.64, 9.26, 8.12], [1.51, 11.4, 9.0], [1.51, 14.51, 9.0], [4.16, 10.79, 9.6], [4.16, 7.71, 9.6], [0.11, 12.96, 10.34], [2.17, 9.25, 10.5], [2.6, 7.42, 10.59], [2.6, 11.09, 10.59], [3.03, 12.95, 10.67], [5.17, 9.25, 10.9], [1.1, 11.42, 11.71], [1.1, 14.49, 11.71], [3.68, 10.79, 12.16], [3.68, 7.72, 12.16], [2.56, 12.95, 13.03], [0.4, 9.25, 13.16], [0.0, 7.4, 13.24], [0.0, 11.1, 13.24], [4.82, 12.95, 13.33], [2.66, 9.25, 13.46], [1.49, 11.4, 14.37], [1.49, 14.51, 14.37], [4.1, 10.8, 14.75], [4.1, 7.7, 14.75], [0.05, 12.95, 15.67], [2.21, 9.25, 15.8], [2.61, 7.4, 15.88], [2.61, 11.1, 15.88], [3.0, 12.95, 15.96], [5.16, 9.25, 16.1], [1.12, 11.4, 17.01], [1.12, 14.51, 17.01], [3.73, 10.8, 17.39], [3.73, 7.7, 17.39], [2.56, 12.95, 18.31], [0.4, 9.25, 18.44], [0.0, 7.4, 18.52], [0.0, 11.1, 18.52], [4.82, 12.95, 18.6], [2.66, 9.25, 18.74], [1.5, 11.38, 19.64], [1.49, 14.52, 19.64], [4.1, 10.8, 20.06], [4.1, 7.69, 20.06], [0.04, 12.98, 20.98], [2.23, 9.23, 21.09], [2.6, 7.39, 21.18], [2.6, 11.1, 21.16], [2.98, 12.95, 21.22], [5.17, 9.25, 21.39], [1.1, 11.35, 22.24], [1.14, 14.57, 22.27], [3.65, 10.82, 22.76], [3.68, 7.64, 22.81], [2.58, 12.99, 23.59], [0.3, 9.26, 23.68], [0.04, 7.33, 23.77], [5.2, 11.19, 23.7], [4.82, 12.98, 23.57], [2.52, 9.26, 24.06], [1.34, 11.46, 24.91], [1.43, 14.58, 24.93], [2.11, 11.19, 37.81], [0.69, 10.51, 35.66], [2.1, 11.19, 33.43], [0.69, 10.52, 31.21], [2.11, 11.2, 28.96], [0.77, 10.54, 26.71], [2.59, 13.88, 37.81], [1.16, 13.21, 35.66], [2.58, 13.88, 33.43], [1.16, 13.21, 31.2], [2.56, 13.87, 28.95], [1.18, 13.18, 26.61], [4.96, 12.53, 37.81], [3.53, 11.86, 35.66], [4.95, 12.53, 33.43], [3.53, 11.86, 31.2], [4.96, 12.52, 28.95], [3.6, 11.87, 26.83], [3.06, 1.76, 37.81], [1.63, 1.09, 35.66], [3.05, 1.76, 33.43], [1.63, 1.1, 31.18], [3.04, 1.78, 28.92], [1.55, 1.04, 26.79], [0.22, 0.42, 37.81], [4.0, 14.55, 35.66], [0.21, 0.42, 33.43], [4.0, 14.56, 31.19], [0.2, 0.39, 28.94], [3.99, 14.52, 26.81], [3.53, 4.46, 37.81], [2.11, 3.78, 35.66], [3.53, 4.46, 33.43], [2.1, 3.79, 31.17], [3.52, 4.47, 28.9], [2.03, 3.76, 26.61], [0.69, 3.11, 37.81], [4.48, 2.44, 35.66], [0.68, 3.11, 33.43], [4.47, 2.44, 31.17], [0.67, 3.11, 28.91], [4.42, 2.4, 26.73], [4.01, 7.15, 37.81], [2.58, 6.48, 35.66], [4.0, 7.15, 33.43], [2.58, 6.46, 31.17], [4.02, 7.13, 28.94], [2.57, 6.51, 26.74], [1.16, 5.8, 37.81], [4.95, 5.13, 35.66], [1.16, 5.8, 33.43], [4.94, 5.12, 31.17], [1.15, 5.79, 28.89], [4.84, 5.12, 26.65], [4.48, 9.84, 37.81], [3.06, 9.17, 35.66], [4.47, 9.84, 33.43], [3.06, 9.16, 31.2], [4.5, 9.83, 29.01], [3.21, 9.22, 26.92], [1.64, 8.49, 37.81], [0.21, 7.82, 35.66], [1.63, 8.49, 33.43], [0.21, 7.8, 31.19], [1.63, 8.5, 28.97], [0.29, 7.89, 26.72]], "largest_force_eV_per_A": 0.014}, "notes_on_the_results": {"known_limit": "Against measurements of liquid metals on crystals with a gap, this method's works of separation did worse than predicting no change. They are those of ideal, clean faces, and can be many times the measured ones, above all on diamond, SiC and nitrides. Where our DFT code holds a lanthanide's 4f shell in the core, it uses pslibrary's PAW files with an added f projector. That projector was set by agreement with VASP, so a repeat in VASP isn't wholly independent. "}, "run_times": ["structure search with the learned potential PET-MAD and D3 (206 atoms): 332 s on 16 vCPUs (AMD EPYC).", "r²SCAN+rVV10 potentials and edges of a bulk crystal in our DFT code (20 atoms): 5 s on 16 vCPUs (AMD EPYC).", "HSE06 band edges of a bulk crystal in our DFT code (20 atoms): 28 s on 16 vCPUs (AMD EPYC).", "r²SCAN+rVV10 relaxation of a slab in our DFT code, 3 runs (140 to 206 atoms): 559 to 7,050 s each on 16 vCPUs (AMD EPYC, Intel Xeon).", "r²SCAN+rVV10 single point of a slab in our DFT code, 2 runs (140 to 206 atoms): 255 to 3,999 s each on 16 vCPUs (AMD EPYC, Intel Xeon).", "r²SCAN+rVV10 relaxation of a slab in our DFT code (66 atoms): 108 s on 16 vCPUs (Intel Xeon).", "r²SCAN+rVV10 single point of a slab in our DFT code (66 atoms): 82 s on 16 vCPUs (Intel Xeon)."]}